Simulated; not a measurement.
{"formula": "NbS4", "space_group": "C2/c", "property": "phonon spectrum", "method": {"name": "harmonic phonons by finite displacements in r²SCAN+rVV10", "program": "The DFT code for the forces and phonopy 4.13 for the interpolation, with our own scripts for the force constants and sums", "known_error": "In our tests of r²SCAN on insulators without moments, the highest optical frequency at Γ, without any longitudinal shift, was typically 1.3% from the measured one (91 crystals) and the entropy at 298 K 1.2% (62), with nine in ten within about 6 and 4%, but one soft polar mode was 30% too low."}, "notes": ["The force constants are from frozen waves at 6 distinct wavevectors, on a superlattice that is at least 14 Å across.", "The LO–TO splitting is from Born charges and ε∞ found by perturbation theory with r²SCAN.", "The sums over the modes are given whether or not the crystal survives to each temperature, and leave out anharmonicity and thermal expansion.", "An instability between the calculated wavevectors could be missed, as could a weak one to a uniform strain.", "The Debye temperature is that of a Debye spectrum with the same mean frequency, and can lie far from the usual one, which rests on the sound waves.", "The dispersion's lines are in the reciprocal axes of the conventional cell, and run from Γ up to the wave that doubles the primitive cell. A point with * is interpolated, which is least sure for the lowest branches, and can make a real mode imaginary. At ζ = 0 the longitudinal modes have their shift for that direction.", "Wavevectors q are in the reciprocal axes of the conventional cell."], "caution": "The crystal's structure or ground state is in some doubt; see the notes after the results.", "values": {"has_imaginary_modes": false, "highest_frequency_cm-1": 541, "optical_frequencies_at_gamma_cm-1": [42, 74, 77, 80, 84, 89, 111, 129, 137, 140, 141, 142, 149, 166, 172, 177, 198, 205, 214, 218, 220, 221, 224, 230, 241, 255, 262, 264, 277, 278, 283, 290, 295, 297, 301, 303, 305, 318, 321, 329, 329, 329, 343, 344, 350, 356, 374, 378, 387, 524, 524, 529, 529, 530, 533, 535, 536], "frequencies_at_zone_boundary_cm-1": {"q = (1/2, 1/2, 1/2)": [18, 34, 54, 57, 66, 67, 84, 90, 92, 108, 136, 137, 141, 141, 146, 148, 159, 174, 176, 197, 201, 212, 215, 216, 223, 227, 228, 246, 257, 261, 263, 275, 278, 283, 290, 295, 296, 300, 303, 304, 318, 321, 327, 327, 330, 343, 346, 351, 356, 374, 376, 387, 526, 527, 528, 529, 530, 532, 534, 538], "q = (1, 0, 0)": [21, 42, 51, 59, 60, 60, 70, 84, 88, 108, 131, 139, 139, 144, 151, 157, 161, 174, 175, 199, 206, 212, 215, 217, 219, 220, 229, 241, 257, 262, 264, 277, 278, 281, 289, 295, 296, 301, 305, 307, 319, 321, 329, 329, 330, 342, 350, 350, 356, 372, 378, 387, 524, 528, 528, 529, 530, 531, 531, 541], "q = (1/2, 1/2, 0)": [36, 38, 40, 43, 65, 66, 87, 90, 106, 108, 120, 121, 131, 131, 155, 156, 167, 168, 188, 191, 207, 208, 220, 220, 222, 225, 236, 237, 259, 261, 269, 270, 282, 283, 293, 295, 297, 298, 301, 301, 320, 320, 329, 329, 339, 340, 345, 346, 364, 365, 384, 384, 526, 527, 528, 528, 530, 530, 536, 537], "q = (0, 0, 1/2)": [40, 40, 45, 45, 68, 68, 86, 86, 107, 107, 125, 125, 131, 131, 152, 152, 167, 167, 187, 187, 206, 206, 221, 221, 223, 223, 240, 240, 261, 261, 270, 270, 282, 282, 294, 294, 298, 298, 299, 299, 320, 320, 327, 327, 339, 339, 345, 345, 364, 364, 384, 384, 525, 525, 528, 528, 531, 531, 536, 536], "q = (1, 0, 1/2)": [46, 46, 49, 49, 67, 67, 92, 92, 109, 109, 127, 127, 129, 129, 150, 150, 166, 166, 190, 190, 206, 206, 219, 219, 222, 222, 239, 239, 261, 261, 270, 270, 281, 281, 293, 293, 298, 298, 300, 300, 320, 320, 327, 327, 339, 339, 345, 345, 365, 365, 383, 383, 526, 526, 528, 528, 531, 531, 536, 536]}, "dispersion_cm-1": {"(ζ, 0, 0)": {"ζ = 0": [0, 0, 0, 42, 74, 77, 80, 84, 89, 111, 129, 137, 140, 141, 142, 149, 166, 172, 177, 198, 205, 214, 218, 221, 222, 225, 230, 241, 255, 262, 264, 277, 278, 283, 290, 295, 297, 301, 303, 305, 319, 321, 329, 329, 339, 343, 344, 350, 355, 374, 378, 387, 524, 524, 529, 529, 530, 533, 535, 536], "ζ = 1/2*": [21, 27, 46, 59, 59, 65, 86, 89, 99, 111, 120, 124, 129, 132, 152, 158, 163, 172, 188, 191, 207, 208, 220, 221, 223, 223, 236, 236, 260, 260, 269, 270, 282, 283, 293, 295, 298, 298, 301, 302, 320, 321, 328, 330, 338, 344, 345, 345, 364, 365, 384, 384, 524, 526, 529, 529, 530, 530, 535, 539], "ζ = 1": [21, 42, 51, 59, 60, 60, 70, 84, 88, 108, 131, 139, 139, 144, 151, 157, 161, 174, 175, 199, 206, 212, 215, 217, 219, 220, 229, 241, 257, 262, 264, 277, 278, 281, 289, 295, 296, 301, 305, 307, 319, 321, 329, 329, 330, 342, 350, 350, 356, 372, 378, 387, 524, 528, 528, 529, 530, 531, 531, 541]}, "(0, ζ, 0)": {"ζ = 0": [0, 0, 0, 42, 74, 77, 80, 84, 89, 111, 129, 137, 140, 141, 142, 149, 166, 172, 177, 198, 205, 214, 218, 220, 221, 224, 230, 241, 255, 262, 264, 277, 278, 283, 290, 295, 297, 301, 303, 305, 319, 321, 329, 329, 329, 344, 344, 350, 355, 374, 378, 387, 524, 524, 529, 529, 530, 533, 535, 536], "ζ = 1/2*": [18, 29, 41, 45, 68, 72, 76, 84, 97, 99, 134, 138, 140, 144, 145, 152, 164, 174, 175, 199, 205, 213, 216, 220, 220, 221, 230, 241, 256, 262, 263, 277, 277, 282, 289, 295, 297, 301, 303, 307, 318, 321, 329, 329, 330, 344, 347, 350, 355, 373, 378, 387, 526, 526, 527, 529, 530, 532, 533, 538], "ζ = 1": [21, 42, 51, 59, 60, 60, 70, 84, 88, 108, 131, 139, 139, 144, 151, 157, 161, 174, 175, 199, 206, 212, 215, 217, 219, 220, 229, 241, 257, 262, 264, 277, 278, 281, 289, 295, 296, 301, 305, 307, 319, 321, 329, 329, 330, 342, 350, 350, 356, 372, 378, 387, 524, 528, 528, 529, 530, 531, 531, 541]}, "(0, 0, ζ)": {"ζ = 0": [0, 0, 0, 42, 74, 77, 80, 84, 89, 111, 129, 137, 140, 141, 143, 149, 166, 172, 177, 198, 205, 214, 218, 221, 222, 224, 230, 241, 255, 262, 264, 277, 278, 283, 290, 295, 297, 301, 303, 305, 319, 321, 329, 329, 333, 343, 344, 350, 355, 374, 378, 387, 524, 524, 529, 529, 532, 533, 535, 536], "ζ = 1/4*": [21, 30, 45, 47, 58, 63, 81, 94, 105, 116, 120, 123, 138, 138, 144, 156, 161, 175, 180, 194, 203, 212, 217, 221, 224, 227, 231, 242, 257, 263, 265, 275, 277, 287, 291, 293, 298, 300, 301, 302, 319, 321, 328, 328, 335, 341, 344, 349, 359, 370, 381, 386, 524, 525, 528, 529, 532, 532, 536, 536], "ζ = 1/2": [40, 40, 45, 45, 68, 68, 86, 86, 107, 107, 125, 125, 131, 131, 152, 152, 167, 167, 187, 187, 206, 206, 221, 221, 223, 223, 240, 240, 261, 261, 270, 270, 282, 282, 294, 294, 298, 298, 299, 299, 320, 320, 327, 327, 339, 339, 345, 345, 364, 364, 384, 384, 525, 525, 528, 528, 531, 531, 536, 536]}}, "density_of_states": {"bin_width_cm-1": 40, "percent_of_modes": [3, 8, 6, 10, 6, 12, 9, 13, 13, 6, 0, 0, 0, 13]}, "mean_frequency_cm-1": 263, "mean_frequency_by_element_cm-1": {"Nb": 231, "S": 271}, "debye_temperature_of_the_mean_frequency_K": 505, "widest_gap_cm-1": 137, "branch_groups": [{"branches": 28, "range_cm-1": [0, 246], "kinetic_energy_percent": {"S": 79, "Nb": 21}}, {"branches": 12, "range_cm-1": [255, 307], "kinetic_energy_percent": {"S": 96}}, {"branches": 12, "range_cm-1": [318, 387], "kinetic_energy_percent": {"S": 54, "Nb": 46}}, {"branches": 8, "range_cm-1": [524, 541], "kinetic_energy_percent": {"S": 99}}], "zero_point_energy_meV_per_atom": 49.0, "vibrational_free_energy_meV_per_atom": {"50 K": 48, "100 K": 46, "200 K": 32, "298 K": 10, "600 K": -98, "1000 K": -299}, "vibrational_entropy_J_per_K_mol_atoms": {"50 K": 2.8, "100 K": 7.8, "200 K": 17.8, "298 K": 25.8, "600 K": 41.8, "1000 K": 54.2}, "isochoric_heat_capacity_J_per_K_mol_atoms": {"50 K": 4.4, "100 K": 10.6, "200 K": 18.2, "298 K": 21.3, "600 K": 23.9, "1000 K": 24.6}, "isochoric_specific_heat_at_298_K_J_per_g_K": 0.482, "mean_on_site_force_constant_N_per_m": {"Nb": 377, "S": 178}, "rms_displacement_along_one_axis_at_298_K_Å": {"Nb": 0.11, "S": 0.132}, "rms_displacement_along_one_axis_at_0_K_Å": {"Nb": 0.038, "S": 0.056}, "rms_displacement_by_axis_at_298_K_Å": {"Nb": {"a": 0.102, "b": 0.12, "c": 0.111}, "S": {"a": 0.125, "b": 0.142, "c": 0.134}}}, "structure": {"cell": {"a": 13.261, "b": 10.491, "c": 7.012, "beta": 112.78}, "sites": [["Nb", "8f", 0.133, 0.2516, 0.3828], ["S", "8f", 0.0114, 0.1539, 0.019], ["S", "8f", 0.03, 0.3488, 0.0361], ["S", "8f", 0.2265, 0.3099, 0.7564], ["S", "8f", 0.2474, 0.4407, 0.5558]], "relaxed_in": "r²SCAN+rVV10", "starting_structure": "a guess, made by putting other elements into another crystal's structure, and relaxing or resizing it with learned potentials"}, "ground_state": {"method": "r²SCAN+rVV10", "program": "dft", "energy_above_hull_meV_per_atom": 16, "magnetic_order": "none"}, "notes_on_the_results": {"notes": ["The optical frequencies at Γ are without the shift of the longitudinal modes, which takes none above the highest.", "The zone's boundary is listed only where a wave doubles the cell. The softest mode there has 57% of its kinetic energy on S and 43% on Nb, and moves the atoms mostly along a. S moves furthest.", "The remaining notes are on the crystal's structure and ground state.", "Learned potentials relaxed some other structures of this formula and put them higher, and DFT didn't calculate them, so one may still be lower.", "At its size, the gap in r²SCAN+rVV10 is typically 20 to 40% too narrow, by our tests, and can be under half the real one."]}, "run_times": {"this_property": ["r²SCAN+rVV10 single point, 139 runs: from 11 s (20 atoms, 64 k-points) to 51 s (40 atoms, 32 k-points) on 16 vCPUs (AMD EPYC), summing to 68 min.", "r²SCAN DFPT permittivity and Born charges with their ground state (20 atoms, 60 k-points, further k-points of its own for the field's response): 86 s on 16 vCPUs (AMD EPYC).", "phonopy, phonon spectrum and thermal properties from given force constants (20 atoms): 5 s on 4 vCPUs (AMD EPYC).", "phonopy, phonon density of states from given force constants (20 atoms): 3 s on 4 vCPUs (AMD EPYC).", "phonopy, phonon dispersion from given force constants (20 atoms): 2 s on 4 vCPUs (AMD EPYC).", "Together these used 19 vCPU-hours."]}}